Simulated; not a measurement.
{"material": "Cmcm SrSn(010) on P6₃/mmc InSe(0001)", "family": "metals on semiconductors and insulators", "design": {"substrate": "InSe", "film": "SrSn", "fit": 1}, "method": "One abrupt interface between two stoichiometric slabs in vacuum, at 0 K, with the film strained to the substrate. Indices are on the axes of each space group's standard setting. Each crystal was relaxed beforehand in r²SCAN+rVV10 in VASP. The learned potential PET-MAD ranked its faces and endings, and with D3 chose the arrangement, and but for magnetic metals and some other magnets set the film's thinning and inner displacements and each slab's far face, which DFT holds as they are. r²SCAN+rVV10 in our DFT code (PAW, 480 eV, dipole correction) relaxed up to 6 Å on each side of the interface, and the same atoms of each slab alone, for up to three pairs of endings. The values are those of the pair with the highest work of separation less the cost of its two cuts, which is the potential's less what the bare slabs gain in DFT. Band edges are those of the unstrained bulk crystals in HSE06, plus any spin–orbit shift from r²SCAN in VASP, lined up by the atoms' potentials in each slab's middle, and followed to the interface along any field there.", "check_against_measurements": {"summary": "The barriers were compared with published measurements on 249 pairs, whatever face was measured and with a pair's two barriers related by its measured gap, and were 0.45 eV off for electrons and 0.53 for holes (root mean square), with the largest misses on wide gaps. Their differences between two substrates under one metal beat predicting none, though for electrons only narrowly without the gaps of over 5 eV, but those between two metals on one substrate didn't: they were 0.44 eV off against 0.38, though 70% of those measured at 0.2 eV or more had the right sign. The works were compared with those of 62 pairs, mostly from liquid drops on ceramics or glass and then raised by 28% (the median by which the solid metals' calculated surface energies exceed their liquids' measured surface tensions), and were 0.76 J/m² too high on average, most of all on nitrides, SiC and diamond, and their differences were worse than predicting none (1.04 against 0.54 J/m²). The dipole is unchecked. Where two metals' barriers were calculated to differ by 0.65 eV or more, the measured difference was typically a third of that, so a ranking of metals is the calculation's, and may not hold in real contacts. The 25 electron barriers that were calculated at 0.6 eV or less, with 1.5 eV or more for holes, were 0.5 eV too low on average. About a fifth of the library was added after this comparison: most of its magnets, ordered alloys and semimetals, every crystal of over 24 atoms, and those with Pr, Nd or a noble gas. Eleven electron barriers with those metals, seven of them Cr's, were then 0.77 eV off, or 0.43 without Cr on BN, which was 2.2 eV too low. Three more were stopped unfinished.", "properties": {"electron barrier": {"bar": "missed, with an error in a change of substrate of 0.63 eV, against a bar of 0.40 and 1.31 for predicting no change", "least_change_taken_as_resolved": "0.65 eV"}, "hole barrier": {"bar": "missed, with an error in a change of substrate of 0.80 eV, against a bar of 0.40 and 1.71 for predicting no change", "least_change_taken_as_resolved": "0.8 eV"}}, "failed": {"a barrier's change between two metals on one substrate": "an error of 0.44 eV, against a bar of 0.40 and 0.38 for predicting no change", "work of separation": "an error in a change of 1.04 J/m², against a bar of 0.45 and 0.54 for predicting no change"}}, "known_limit": "Against measurements of liquid metals on crystals with a gap, this method's works of separation did worse than predicting no change. They are those of ideal, clean faces, and can be many times the measured ones, above all on diamond, SiC and nitrides.", "warnings": ["Nothing tests how far the two crystals would react in time, or whether this interface could be grown. Other faces, endings or oxygen contents can give very different values."], "caution": "Some of these results are doubtful; see the notes after them.", "substrate": {"formula": "InSe", "space_group": "P6_3/mmc", "lattice_lengths_A": [4.026, 4.026, 16.911], "face": "(0001)", "cells_in_the_ending": 1, "outer_planes_before_relaxing": "Se, In at 1.3 Å", "on_the_relaxed_bare_face": "each element's outermost atom lies at a depth of 0.0 Å for Se and 1.3 Å for In", "hse06_gap_eV": 1.12, "r2scan_rvv10_gap_without_spin_orbit_coupling_eV": 0.81, "spin_orbit_coupling_included": true, "bare_ionisation_energy_eV": 5.69, "bare_electron_affinity_eV": 4.57}, "film": {"formula": "SrSn", "space_group": "Cmcm", "lattice_lengths_A": [5.071, 12.067, 4.5], "face": "(010)", "cells_in_the_ending": 1, "outer_planes_before_relaxing": "Sr, Sn at 0.7 Å, Sn at 2.6 Å", "on_the_relaxed_bare_face": "each element's outermost atom lies at a depth of 0.0 Å for Sr and 0.6 Å for Sn", "note": "The lattice lengths are the unstrained crystal's, and the bare levels the strained film's.", "bare_work_function_eV": 2.06}, "fit": "5 cells of SrSn(010) on 8 of InSe(0001), with [20-1] along [5-4-10], in 112.3 Å² and 136 atoms; the film is strained by +3.6% and −5.0% in the plane and +0.7% along its normal", "values": {"electron_barrier_eV": -0.27, "hole_barrier_eV": 1.4, "work_of_separation_J_per_m2": 0.73, "shortest_distance_across_A": 3.13, "interface_dipole_eV": -2.24}, "standard_errors": {"electron_barrier_eV": 0.27, "hole_barrier_eV": 0.27, "interface_dipole_eV": 0.27}, "definitions": {"electron_barrier_eV": "The substrate's conduction edge less the Fermi level.", "hole_barrier_eV": "The Fermi level less the substrate's valence edge.", "work_of_separation_J_per_m2": "The energy to part the interface into two relaxed slabs, with the film still strained.", "shortest_distance_across_A": "The shortest distance between an atom of the substrate and one of the film.", "interface_dipole_eV": "How far joining raises the film's levels against the substrate's, from where a common vacuum level puts them.", "standard_errors": "Rough allowances for tied endings, a field in a slab, charge in r²SCAN's bands or a semimetal's gap on the k-mesh. They aren't statistical, and leave out the method's own error."}, "search": ["the learned potential PET-MAD, with D3's dispersion, relaxed 32 placings, and has a work of separation of 0.80 J/m² for this one", "InSe ends, before relaxing and in one cell of its face, in Se, In at 1.3 Å", "SrSn ends, before relaxing and in one cell of its face, in Sr, Sn at 0.7 Å, Sn at 2.6 Å"], "other_endings": [], "bonding": "shortest distance across 3.13 Å (Sr–Se, the film's atom first); contacts within 1.17 times their covalent radii and 0.7 Å of both atoms' shortest: Sr–Se 9.8 per nm² at 3.13–3.61 Å", "structure": {"cell_A": [[-2.013, 10.459, 0.0], [-10.064, -3.486, 0.0], [0.0, 0.0, 48.0]], "symbols": "Se In In Se Se In In Se Se In In Se Se In In Se Se In In Se Se In In Se Se In In Se Se In In Se Se In In Se Se In In Se Se In In Se Se In In Se Se In In Se Se In In Se Se In In Se Se In In Se Se In In Se Se In In Se Se In In Se Se In In Se Se In In Se Se In In Se Se In In Se Se In In Se Sr Sn Sn Sr Sr Sn Sn Sr Sr Sn Sn Sr Sr Sn Sn Sr Sr Sn Sn Sr Sr Sn Sn Sr Sr Sn Sn Sr Sr Sn Sn Sr Sr Sn Sn Sr Sr Sn Sn Sr", "substrate_atoms": 96, "positions_from_the_learned_potential_A": [[-8.04, 2.33, 6.83], [-6.03, 1.17, 8.1], [-6.04, 1.16, 10.89], [-8.05, 2.32, 12.16], [-6.04, 1.16, 15.29], [-8.05, 2.32, 16.56], [-8.05, 2.32, 19.35], [-6.04, 1.16, 20.62], [-8.05, 2.32, 23.75], [-6.04, 1.17, 25.0], [-5.97, 1.12, 27.84], [-7.96, 2.3, 29.17], [-10.06, 5.82, 6.83], [-8.05, 4.66, 8.1], [-8.05, 4.65, 10.89], [-10.06, 5.81, 12.16], [-8.05, 4.65, 15.29], [-10.06, 5.81, 16.56], [-10.06, 5.81, 19.35], [-8.05, 4.65, 20.62], [-10.06, 5.81, 23.75], [-8.06, 4.65, 24.97], [-8.02, 4.61, 27.78], [-10.07, 5.73, 29.13], [-4.02, 2.33, 6.83], [-2.01, 1.17, 8.1], [-2.01, 1.16, 10.89], [-4.03, 2.32, 12.16], [-2.01, 1.16, 15.29], [-4.03, 2.32, 16.56], [-4.03, 2.32, 19.35], [-2.01, 1.16, 20.62], [-4.03, 2.32, 23.75], [-2.01, 1.17, 25.0], [-1.96, 1.11, 27.83], [-3.96, 2.33, 29.16], [-6.03, 5.82, 6.83], [-4.02, 4.66, 8.1], [-4.03, 4.65, 10.89], [-6.04, 5.81, 12.16], [-4.03, 4.65, 15.29], [-6.04, 5.81, 16.56], [-6.04, 5.81, 19.35], [-4.03, 4.65, 20.62], [-6.04, 5.81, 23.75], [-4.02, 4.65, 25.0], [-3.98, 4.66, 27.83], [-6.04, 5.77, 29.17], [-6.03, -1.16, 6.83], [-6.03, 8.14, 8.1], [-6.04, 8.13, 10.89], [-6.04, -1.16, 12.16], [-6.04, 8.13, 15.29], [-6.04, -1.16, 16.56], [-6.04, -1.16, 19.35], [-6.04, 8.13, 20.62], [-6.04, -1.16, 23.75], [-6.05, 8.13, 24.97], [-6.03, 8.08, 27.79], [-6.0, -1.19, 29.23], [-10.06, -1.16, 6.83], [-8.05, -2.32, 8.1], [-8.05, -2.32, 10.89], [-10.06, -1.16, 12.16], [-8.05, -2.32, 15.29], [-10.06, -1.16, 16.56], [-10.06, -1.16, 19.35], [-8.05, -2.32, 20.62], [-10.06, -1.16, 23.75], [-8.05, -2.32, 24.99], [-8.03, -2.36, 27.83], [-10.03, -1.14, 29.21], [-2.01, 5.82, 6.83], [-10.06, 1.17, 8.1], [-10.06, 1.16, 10.89], [-2.01, 5.81, 12.16], [-10.06, 1.16, 15.29], [-2.01, 5.81, 16.56], [-2.01, 5.81, 19.35], [-10.06, 1.16, 20.62], [-2.01, 5.81, 23.75], [-10.06, 1.17, 25.0], [-10.02, 1.18, 27.84], [-1.97, 5.77, 29.25], [-4.02, 9.3, 6.83], [-2.01, 8.14, 8.1], [-2.01, 8.13, 10.89], [-4.03, 9.3, 12.16], [-2.01, 8.13, 15.29], [-4.03, 9.3, 16.56], [-4.03, 9.3, 19.35], [-2.01, 8.13, 20.62], [-4.03, 9.3, 23.75], [-2.02, 8.13, 24.96], [-2.0, 8.05, 27.77], [-4.01, 9.21, 29.16], [-9.76, 1.88, 41.17], [-2.52, 3.26, 40.62], [-9.17, 4.32, 38.68], [-1.92, 5.71, 37.94], [-9.17, 4.32, 35.18], [-1.92, 5.71, 34.55], [-9.75, 1.9, 32.69], [-2.4, 3.33, 31.71], [-0.9, 0.48, 41.17], [-5.74, 8.84, 40.62], [-10.37, -0.56, 38.68], [-3.13, 0.83, 37.94], [-10.37, -0.56, 35.19], [-3.13, 0.83, 34.54], [-0.92, 0.48, 32.68], [-5.8, 8.84, 31.75], [-4.12, 6.06, 41.17], [-6.95, 3.96, 40.62], [-3.53, 8.5, 38.68], [-6.35, 6.41, 37.94], [-3.54, 8.5, 35.19], [-6.36, 6.41, 34.55], [-4.15, 6.05, 32.68], [-6.93, 3.97, 31.74], [-5.33, 1.18, 41.17], [-8.16, -0.92, 40.62], [-4.74, 3.62, 38.68], [-7.56, 1.52, 37.94], [-4.73, 3.63, 35.18], [-7.56, 1.53, 34.57], [-5.34, 1.19, 32.7], [-8.1, -0.87, 31.75], [-8.55, 6.76, 41.17], [-11.38, 4.66, 40.62], [-5.95, -1.26, 38.68], [-10.78, 7.1, 37.94], [-5.95, -1.27, 35.2], [-10.78, 7.11, 34.53], [-8.57, 6.75, 32.67], [-11.46, 4.62, 31.74]], "relaxed_positions_A": [[-8.04, 2.33, 6.83], [-6.03, 1.17, 8.1], [-6.04, 1.16, 10.89], [-8.05, 2.32, 12.16], [-6.04, 1.16, 15.29], [-8.05, 2.32, 16.56], [-8.05, 2.32, 19.35], [-6.04, 1.16, 20.62], [-8.05, 2.32, 23.75], [-6.02, 1.16, 25.02], [-5.76, 1.09, 27.81], [-7.84, 2.22, 29.07], [-10.06, 5.82, 6.83], [-8.05, 4.66, 8.1], [-8.05, 4.65, 10.89], [-10.06, 5.81, 12.16], [-8.05, 4.65, 15.29], [-10.06, 5.81, 16.56], [-10.06, 5.81, 19.35], [-8.05, 4.65, 20.62], [-10.06, 5.81, 23.75], [-8.05, 4.64, 24.96], [-7.87, 4.52, 27.73], [-9.87, 5.62, 29.11], [-4.02, 2.33, 6.83], [-2.01, 1.17, 8.1], [-2.01, 1.16, 10.89], [-4.03, 2.32, 12.16], [-2.01, 1.16, 15.29], [-4.03, 2.32, 16.56], [-4.03, 2.32, 19.35], [-2.01, 1.16, 20.62], [-4.03, 2.32, 23.75], [-2.11, 1.22, 25.13], [-0.8, 0.41, 27.41], [-3.69, 2.19, 28.93], [-6.03, 5.82, 6.83], [-4.02, 4.66, 8.1], [-4.03, 4.65, 10.89], [-6.04, 5.81, 12.16], [-4.03, 4.65, 15.29], [-6.04, 5.81, 16.56], [-6.04, 5.81, 19.35], [-4.03, 4.65, 20.62], [-6.04, 5.81, 23.75], [-4.01, 4.65, 25.01], [-3.84, 4.52, 27.81], [-5.92, 5.69, 29.08], [-6.03, -1.16, 6.83], [-6.03, 8.14, 8.1], [-6.04, 8.13, 10.89], [-6.04, -1.16, 12.16], [-6.04, 8.13, 15.29], [-6.04, -1.16, 16.56], [-6.04, -1.16, 19.35], [-6.04, 8.13, 20.62], [-6.04, -1.16, 23.75], [-6.03, 8.15, 24.97], [-5.86, 8.05, 27.76], [-5.8, -1.22, 29.18], [-10.06, -1.16, 6.83], [-8.05, -2.32, 8.1], [-8.05, -2.32, 10.89], [-10.06, -1.16, 12.16], [-8.05, -2.32, 15.29], [-10.06, -1.16, 16.56], [-10.06, -1.16, 19.35], [-8.05, -2.32, 20.62], [-10.06, -1.16, 23.75], [-8.07, -2.32, 25.02], [-7.85, -2.46, 27.81], [-9.83, -1.18, 29.21], [-2.01, 5.82, 6.83], [-10.06, 1.17, 8.1], [-10.06, 1.16, 10.89], [-2.01, 5.81, 12.16], [-10.06, 1.16, 15.29], [-2.01, 5.81, 16.56], [-2.01, 5.81, 19.35], [-10.06, 1.16, 20.62], [-2.01, 5.81, 23.75], [-10.07, 1.15, 25.0], [-9.93, 1.05, 27.82], [-1.85, 5.61, 29.25], [-4.02, 9.3, 6.83], [-2.01, 8.14, 8.1], [-2.01, 8.13, 10.89], [-4.03, 9.3, 12.16], [-2.01, 8.13, 15.29], [-4.03, 9.3, 16.56], [-4.03, 9.3, 19.35], [-2.01, 8.13, 20.62], [-4.03, 9.3, 23.75], [-2.03, 8.15, 24.99], [-1.79, 7.91, 27.74], [-3.85, 9.0, 29.18], [-9.7, 1.84, 41.15], [-2.47, 3.23, 40.6], [-9.11, 4.29, 38.66], [-1.87, 5.68, 37.92], [-9.12, 4.28, 35.14], [-1.87, 5.67, 34.5], [-9.71, 1.86, 32.63], [-2.41, 3.23, 31.61], [-0.85, 0.45, 41.15], [-5.69, 8.81, 40.6], [-10.32, -0.6, 38.66], [-3.07, 0.8, 37.92], [-10.32, -0.6, 35.14], [-3.06, 0.79, 34.52], [-0.85, 0.44, 32.65], [-5.73, 8.8, 31.73], [-4.07, 6.03, 41.15], [-6.9, 3.93, 40.6], [-3.48, 8.47, 38.66], [-6.3, 6.37, 37.92], [-3.48, 8.45, 35.15], [-6.29, 6.38, 34.51], [-4.09, 5.99, 32.64], [-6.89, 3.93, 31.68], [-5.28, 1.15, 41.15], [-8.1, -0.95, 40.6], [-4.68, 3.59, 38.66], [-7.5, 1.49, 37.92], [-4.68, 3.58, 35.14], [-7.5, 1.49, 34.52], [-5.28, 1.17, 32.67], [-8.0, -0.9, 31.74], [-8.5, 6.73, 41.15], [-11.32, 4.63, 40.6], [-5.89, -1.29, 38.66], [-10.72, 7.07, 37.92], [-5.89, -1.3, 35.17], [-10.71, 7.08, 34.51], [-8.51, 6.71, 32.64], [-11.47, 4.56, 31.66]], "largest_force_eV_per_A": 0.047}, "notes_on_the_results": {"warnings": ["The Fermi level has reached r²SCAN's own conduction band, whose carriers hold it back, so the barriers are less sure. The edges are read just behind the relaxed atoms.", "A negative barrier's size isn't reliable, since the edges were corrected after the charge had settled, and the k-mesh misses the band's extremum. It means that there is little or no barrier, and that the other is about the gap.", "The joined cell has rearranged, moving an atom of In in InSe by 1.5 Å, and another search could end elsewhere."]}, "run_times": ["structure search with the learned potential PET-MAD and D3 (136 atoms): 129 s on 16 vCPUs (AMD EPYC).", "r²SCAN+rVV10 potentials and edges of a bulk crystal in our DFT code (8 atoms): 8 s on 16 vCPUs (Intel Xeon).", "HSE06 band edges of a bulk crystal in our DFT code (8 atoms): 14 s on 16 vCPUs (Intel Xeon).", "r²SCAN+rVV10 relaxation of a slab in our DFT code, 2 runs (96 to 136 atoms): 60 to 2,012 s each on 16 vCPUs (AMD EPYC, Intel Xeon).", "r²SCAN+rVV10 single point of a slab in our DFT code (136 atoms): 311 s on 60 vCPUs (Intel Xeon).", "r²SCAN+rVV10 single point of a slab in our DFT code (96 atoms): 171 s on 16 vCPUs (Intel Xeon).", "r²SCAN+rVV10 relaxation of a slab in our DFT code (40 atoms): 134 s on 16 vCPUs (Intel Xeon).", "r²SCAN+rVV10 single point of a slab in our DFT code (40 atoms): 174 s on 16 vCPUs (Intel Xeon)."]}